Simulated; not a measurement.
{"title": "F dissolved in Ti, between its sites and at its vacancies", "series": ["F in elemental metals, at vacancies", "F in elemental metals, between the sites", "Light impurities in Ti, at vacancies", "Light impurities in Ti, between the sites"], "method": "Plane-wave PAW DFT in VASP 6.6.1, in a neutral periodic cell of the ideal crystal, of fixed size, with no spin–orbit coupling. The supercells have no spin, though PBEsol tested the guest's main structures for a moment. The learned potentials PET-OMat-S 1.0 and PET-MAD-S 1.6 proposed structures and shaped the optimiser's steps, and give none of the values. r²SCAN relaxed them with quicker settings: a coarse 2×2×2 k-mesh, a smearing of 0.2 eV, a cutoff of 400 eV, and softer PAW datasets, some with fewer semicore shells. Those also gave the guest's force constants, by central differences with the host held still. Its final energies are single points at 500 eV, with the recommended or harder datasets, on a 5×5×4 mesh in the coarse mesh's density (Harris's energy), extrapolated from a smearing of 0.1 eV to none. For those each structure was given any symmetry that it had within 0.1 Å, and stretched to those datasets' lattice, which was relaxed at 800 eV. r²SCAN+rVV10, PBEsol and RPBE gave single points at those structures on the coarse mesh, stretched to each one's own lattice (for r²SCAN+rVV10 only to first order, by the pressure), and take r²SCAN's correction for the mesh and its force constants. Each relaxed its own gases and elements.", "search": "Each potential relaxed the guest from starts all over the crystal and within 2.8 Å of each vacancy, and shook the lowest forms. r²SCAN screened the unlike low ones by single points, and relaxed the likeliest. A lower form can be missed, and the guest meets no other defect or guest. Twenty random cases were searched again, harder and from another seed but with the same potentials. They gave no lower interstitial, and one trap that was 0.04 eV lower. ", "definitions": "A solution energy is that of putting one guest atom in the crystal, in the lowest form found, and is positive where that costs energy. It's static unless it has the zero-point energies, of the guest and the gas alone. At a vacancy the guest may take the empty site or lie beside it, and the removed atom joins the host. A binding energy is that gained when an interstitial guest meets a vacancy that is already there. A solubility is the guests per host atom in equilibrium with 1 bar of each named gas, for an ideal gas and guests that don't meet. Above about −2 it only says how far the guest's activity must fall for the solution to be dilute, and any compound that the guest forms with the host would cap it. Values at a temperature count the guest's own harmonic vibrations and its equivalent places, but not the host's vibrations, expansion, melting or changes of phase, which can be worth a decade or two. A relaxation volume is the defect's swelling of the crystal at a fixed shape: the rise in the cell's pressure times its volume, over the bulk modulus for an even scaling of the perfect crystal. A free crystal's can differ much where the crystal is anisotropic or its atoms shift under pressure, and a small one even in sign. The strain energy is roughly what the even swelling would release, and hasn't been taken off.", "known_errors": "We found no sound measurement for this sort of guest and host, so these values are unchecked. In tests, a still finer mesh moved solution and binding energies by up to 0.07 eV (6%) in eight cases, harder datasets at 600 eV by up to 0.04 eV (1%) in six, and a self-consistent density moved five solution energies by up to 0.03 eV (1%). Seventeen metals' vacancies were within 3% of a second program's. The fine mesh's own correction can be 0.6 eV (20 to 60%), so the other methods, which borrow it, aren't wholly independent. The cell's size wasn't tested. Relaxation volumes come from the coarse mesh, and were up to 12% off for five interstitials, and probably about 20% for copper's vacancy, though one doubtful test gave 50%.", "host": {"name": "Ti", "structure": "hexagonal close-packed", "space_group": "P6_3/mmc (194)", "r²SCAN lattice constants, Å": [2.939, 2.939, 4.644], "r²SCAN bulk modulus, under a uniform stretch with no relaxation, GPa": 117, "supercell": "96 sites, about 12 Å or more from their images"}, "forms": {"as an interstitial": {"solution energy, eV": {"from F₂ gas": {"static": {"r²SCAN": -3.97, "r²SCAN+rVV10": -4.07, "PBEsol": -3.55, "RPBE": -3.07}, "with zero-point energies": {"r²SCAN": -3.94, "r²SCAN+rVV10": -4.04, "PBEsol": -3.52, "RPBE": -3.03}}, "from HF, leaving H₂": {"static": {"r²SCAN": -1.15, "r²SCAN+rVV10": -1.25, "PBEsol": -0.75, "RPBE": -0.37}, "with zero-point energies": {"r²SCAN": -1.2, "r²SCAN+rVV10": -1.31, "PBEsol": -0.8, "RPBE": -0.42}}}, "agreement": "r²SCAN, r²SCAN+rVV10, PBEsol and RPBE put the static solution energy from F₂ gas from -4.07 to -3.07 eV, a spread of 25% of r²SCAN's value.", "log₁₀ of the solubility in this form": {"under F₂": {"100 °C": {"r²SCAN": 49.0, "r²SCAN+rVV10": 50.4, "PBEsol": 43.2, "RPBE": 36.7}, "400 °C": {"r²SCAN": 25.2, "r²SCAN+rVV10": 26.0, "PBEsol": 22.1, "RPBE": 18.4}, "800 °C": {"r²SCAN": 14.3, "r²SCAN+rVV10": 14.8, "PBEsol": 12.3, "RPBE": 10.0}}, "under HF and H₂": {"100 °C": {"r²SCAN": 11.6, "r²SCAN+rVV10": 13.0, "PBEsol": 6.1, "RPBE": 1.0}, "400 °C": {"r²SCAN": 4.4, "r²SCAN+rVV10": 5.1, "PBEsol": 1.3, "RPBE": -1.5}, "800 °C": {"r²SCAN": 1.1, "r²SCAN+rVV10": 1.6, "PBEsol": -0.8, "RPBE": -2.6}}}, "r²SCAN's lowest form": {"form": "The guest lies 2.05 Å from the nearest site, which is one of Ti.", "guest's nearest atoms' distances, Å": {"Ti": [2.16, 2.16, 2.16, 2.16, 2.16, 2.16]}, "guest's Bader charge, e": -0.91, "guest's Bader volume, Å³": 8.7, "quanta of the guest's vibrations, meV": [40, 40, 44], "relaxation volume, Å³": 6.5, "strain energy of the fixed cell, eV": 0.01, "atoms around the guest (x y z from it, Å)": "Ti 0.00 1.76 -1.24; Ti -1.53 -0.88 -1.24; Ti 1.53 -0.88 -1.24; Ti -1.53 0.88 1.24; Ti 1.53 0.88 1.24; Ti 0.00 -1.76 1.24; Ti -2.95 1.71 -1.18; Ti 2.95 1.71 -1.18"}}, "at a vacancy": {"lone vacancy's formation energy, eV": {"r²SCAN": 2.33, "r²SCAN+rVV10": 2.42, "PBEsol": 2.19, "RPBE": 2.05}, "solution energy, with the making of the vacancy, eV": {"from F₂ gas": {"static": {"r²SCAN": -2.28, "r²SCAN+rVV10": -2.29, "PBEsol": -1.98, "RPBE": -1.68}, "with zero-point energies": {"r²SCAN": -2.25, "r²SCAN+rVV10": -2.26, "PBEsol": -1.95, "RPBE": -1.65}}, "from HF, leaving H₂": {"static": {"r²SCAN": 0.55, "r²SCAN+rVV10": 0.53, "PBEsol": 0.82, "RPBE": 1.02}, "with zero-point energies": {"r²SCAN": 0.49, "r²SCAN+rVV10": 0.48, "PBEsol": 0.76, "RPBE": 0.97}}}, "binding energy, eV": {"static": {"r²SCAN": 0.64, "r²SCAN+rVV10": 0.63, "PBEsol": 0.63, "RPBE": 0.66}, "with zero-point energies": {"r²SCAN": 0.64, "r²SCAN+rVV10": 0.63, "PBEsol": 0.63, "RPBE": 0.67}}, "agreement": "r²SCAN, r²SCAN+rVV10, PBEsol and RPBE put the static binding energy from 0.63 to 0.66 eV, a spread of 5% of r²SCAN's value.", "log₁₀ of the vacancies per host atom that would trap half of the guests": {"100 °C": {"r²SCAN": -9.4, "r²SCAN+rVV10": -9.4, "PBEsol": -9.4, "RPBE": -9.8}, "400 °C": {"r²SCAN": -5.6, "r²SCAN+rVV10": -5.6, "PBEsol": -5.6, "RPBE": -5.8}, "800 °C": {"r²SCAN": -3.8, "r²SCAN+rVV10": -3.8, "PBEsol": -3.8, "RPBE": -4.0}}, "log₁₀ of the solubility in this form, with vacancies in equilibrium": {"under F₂": {"100 °C": {"r²SCAN": 27.0, "r²SCAN+rVV10": 27.1, "PBEsol": 23.0, "RPBE": 18.8}, "400 °C": {"r²SCAN": 13.4, "r²SCAN+rVV10": 13.5, "PBEsol": 11.2, "RPBE": 8.9}, "800 °C": {"r²SCAN": 7.2, "r²SCAN+rVV10": 7.2, "PBEsol": 5.8, "RPBE": 4.4}}, "under HF and H₂": {"100 °C": {"r²SCAN": -10.5, "r²SCAN+rVV10": -10.3, "PBEsol": -14.2, "RPBE": -16.9}, "400 °C": {"r²SCAN": -7.5, "r²SCAN+rVV10": -7.4, "PBEsol": -9.5, "RPBE": -11.0}, "800 °C": {"r²SCAN": -6.0, "r²SCAN+rVV10": -6.0, "PBEsol": -7.3, "RPBE": -8.2}}}, "in r²SCAN": {"form": "The guest lies 1.98 Å from the nearest site, which is one of Ti. Site with no atom of its own within 0.7 Å: Ti (2.0 Å from the guest).", "guest's nearest atoms' distances, Å": {"Ti": [2.12, 2.12, 2.15, 2.15, 2.18]}, "guest's Bader charge, e": -0.89, "guest's Bader volume, Å³": 10.0, "quanta of the guest's vibrations, meV": [31, 42, 45], "relaxation volume, Å³": 0.3, "strain energy of the fixed cell, eV": 0.0, "atoms around the guest (x y z from it, Å)": "Ti 0.03 -1.74 -1.21; Ti -1.49 0.89 -1.21; Ti 1.57 -0.80 1.21; Ti 0.09 1.77 1.21; Ti 1.55 0.89 -1.25; Ti -2.91 -1.68 -1.21; Ti -2.94 1.73 1.16; Ti 0.03 -3.41 1.16"}}}, "run_times": ["a perfect crystal, relaxed in r²SCAN in VASP, 3 runs (2 atoms): 49 to 251 s each on 32 vCPUs (AMD EPYC, Intel Xeon).", "a perfect crystal, relaxed in PBEsol in VASP, 2 runs (2 atoms): 106 to 151 s each on 32 vCPUs (AMD EPYC).", "a perfect crystal, relaxed in RPBE in VASP, 2 runs (2 atoms): 98 to 138 s each on 32 vCPUs (AMD EPYC, Intel Xeon).", "a perfect crystal, relaxed in r²SCAN+rVV10 in VASP, 2 runs (2 atoms): 206 to 262 s each on 32 vCPUs (AMD EPYC).", "a reference gas, relaxed in r²SCAN in VASP, with its vibrations, 3 runs (2 atoms): 197 to 355 s each on 16 vCPUs (AMD EPYC, Intel Xeon).", "a reference gas, relaxed in PBEsol in VASP, with its vibrations, 3 runs (2 atoms): 142 to 195 s each on 16 vCPUs (AMD EPYC, Intel Xeon).", "a reference gas, relaxed in RPBE in VASP, with its vibrations, 3 runs (2 atoms): 90 to 153 s each on 16 vCPUs (AMD EPYC).", "a reference gas, relaxed in r²SCAN+rVV10 in VASP, with its vibrations, 3 runs (2 atoms): 550 to 829 s each on 16 vCPUs (AMD EPYC).", "single points in r²SCAN and r²SCAN+rVV10 in VASP, with Bader charges by critic2, and r²SCAN's levels on the fine mesh, 6 runs (95 to 97 atoms): 3,574 to 10,744 s each on 32 vCPUs (AMD EPYC, Intel Xeon).", "a PBEsol single point in VASP, on the coarse mesh, 6 runs (95 to 97 atoms): 954 to 1,414 s each on 16 vCPUs (AMD EPYC, Intel Xeon).", "a RPBE single point in VASP, on the coarse mesh, 6 runs (95 to 97 atoms): 976 to 1,607 s each on 16 vCPUs (AMD EPYC).", "a search for forms and paths with the learned potential PET-OMat-S 1.0, which only proposes structures (97 atoms): 382 s on 8 vCPUs (AMD EPYC).", "a search for forms and paths with the learned potential PET-MAD-S 1.6, which only proposes structures (97 atoms): 396 s on 8 vCPUs (AMD EPYC).", "the choice of the next runs, with any further paths from the learned potential PET-OMat-S 1.0, 4 runs: 1 to 2 s each on 4 vCPUs (AMD EPYC, Intel Xeon).", "a r²SCAN single point in VASP, to screen a proposed structure, 10 runs (95 to 97 atoms): 841 to 1,788 s each on 16 vCPUs (AMD EPYC, Intel Xeon).", "a r²SCAN relaxation in VASP, with the guest's force constants, 3 runs (96 to 97 atoms): 2,161 to 5,641 s each on 32 vCPUs (Intel Xeon).", "a r²SCAN search for a saddle in VASP, with the guest's force constants and a descent to its ends, 2 runs (97 atoms): 7,194 to 13,358 s each on 32 vCPUs (AMD EPYC, Intel Xeon).", "PBEsol single points in VASP, with and without spin, 3 runs (96 to 97 atoms): 2,146 to 2,840 s each on 16 vCPUs (AMD EPYC).", "a search for single sites' forms with the learned potential PET-MAD-S 1.6, which only proposes structures (95 atoms): 170 s on 4 vCPUs (AMD EPYC).", "a search for single sites' forms with the learned potential PET-OMat-S 1.0, which only proposes structures (95 atoms): 131 s on 4 vCPUs (AMD EPYC).", "a r²SCAN relaxation in VASP (95 atoms): 1,692 s on 32 vCPUs (AMD EPYC).", "a search for the guest's forms at a vacancy with the learned potential PET-OMat-S 1.0, which only proposes structures (96 atoms): 119 s on 8 vCPUs (Intel Xeon).", "a search for the guest's forms at a vacancy with the learned potential PET-MAD-S 1.6, which only proposes structures (96 atoms): 190 s on 8 vCPUs (Intel Xeon)."]}